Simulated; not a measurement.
{"material": "P-3m1 Ag₂F(01-11) on I4/mcm CsN₃(112)", "family": "metals on semiconductors and insulators", "design": {"substrate": "CsN3", "film": "Ag2F", "fit": 1}, "method": "One abrupt interface between two stoichiometric slabs in vacuum, at 0 K, with the film strained to the substrate. Indices are on the axes of each space group's standard setting. Each crystal was relaxed beforehand in r²SCAN+rVV10 in VASP. The learned potential PET-MAD ranked its faces and endings, and with D3 chose the arrangement, and but for magnetic metals and some other magnets set the film's thinning and inner displacements and each slab's far face, which DFT holds as they are. r²SCAN+rVV10 in our DFT code (PAW, 480 eV, dipole correction) relaxed up to 6 Å on each side of the interface, and the same atoms of each slab alone, for up to three pairs of endings. The values are those of the pair with the highest work of separation less the cost of its two cuts, which is the potential's less what the bare slabs gain in DFT. Band edges are those of the unstrained bulk crystals in HSE06, plus any spin–orbit shift from r²SCAN in VASP, lined up by the atoms' potentials in each slab's middle, and followed to the interface along any field there.", "check_against_measurements": {"summary": "The barriers were compared with published measurements on 249 pairs, whatever face was measured and with a pair's two barriers related by its measured gap, and were 0.45 eV off for electrons and 0.53 for holes (root mean square), with the largest misses on wide gaps. Their differences between two substrates under one metal beat predicting none, though for electrons only narrowly without the gaps of over 5 eV, but those between two metals on one substrate didn't: they were 0.44 eV off against 0.38, though 70% of those measured at 0.2 eV or more had the right sign. The works were compared with those of 62 pairs, mostly from liquid drops on ceramics or glass and then raised by 28% (the median by which the solid metals' calculated surface energies exceed their liquids' measured surface tensions), and were 0.76 J/m² too high on average, most of all on nitrides, SiC and diamond, and their differences were worse than predicting none (1.04 against 0.54 J/m²). The dipole is unchecked. Where two metals' barriers were calculated to differ by 0.65 eV or more, the measured difference was typically a third of that, so a ranking of metals is the calculation's, and may not hold in real contacts. The 25 electron barriers that were calculated at 0.6 eV or less, with 1.5 eV or more for holes, were 0.5 eV too low on average. About a fifth of the library was added after this comparison: most of its magnets, ordered alloys and semimetals, every crystal of over 24 atoms, and those with Pr, Nd or a noble gas. Eleven electron barriers with those metals, seven of them Cr's, were then 0.77 eV off, or 0.43 without Cr on BN, which was 2.2 eV too low. Three more were stopped unfinished.", "properties": {"electron barrier": {"bar": "missed, with an error in a change of substrate of 0.63 eV, against a bar of 0.40 and 1.31 for predicting no change", "least_change_taken_as_resolved": "0.65 eV"}, "hole barrier": {"bar": "missed, with an error in a change of substrate of 0.80 eV, against a bar of 0.40 and 1.71 for predicting no change", "least_change_taken_as_resolved": "0.8 eV"}}, "failed": {"a barrier's change between two metals on one substrate": "an error of 0.44 eV, against a bar of 0.40 and 0.38 for predicting no change", "work of separation": "an error in a change of 1.04 J/m², against a bar of 0.45 and 0.54 for predicting no change"}}, "known_limit": "Against measurements of liquid metals on crystals with a gap, this method's works of separation did worse than predicting no change. They are those of ideal, clean faces, and can be many times the measured ones, above all on diamond, SiC and nitrides. Our DFT code often warns that a k-mesh, which is shifted off Γ, lacks the crystal's symmetry. For 107 bulk crystals with that warning, the HSE06 gaps were within 0.1 eV of VASP's. Its effect on the slabs is untested.", "warnings": ["Nothing tests how far the two crystals would react in time, or whether this interface could be grown. Other faces, endings or oxygen contents can give very different values."], "substrate": {"formula": "CsN3", "space_group": "I4/mcm", "lattice_lengths_A": [6.496, 6.496, 7.977], "face": "(112)", "cells_in_the_ending": 1, "outer_planes_before_relaxing": "N, Cs₂N₄ at 0.8 Å, N at 1.6 Å", "on_the_relaxed_bare_face": "each element's outermost atom lies at a depth of 0.0 Å for N and 0.1 Å for Cs", "hse06_gap_eV": 5.4, "r2scan_rvv10_gap_without_spin_orbit_coupling_eV": 4.51, "spin_orbit_coupling_included": true, "bare_ionisation_energy_eV": 5.28, "bare_electron_affinity_eV": -0.12}, "film": {"formula": "Ag2F", "space_group": "P-3m1", "lattice_lengths_A": [2.97, 2.97, 5.714], "face": "(01-11)", "cells_in_the_ending": 1, "outer_planes_before_relaxing": "Ag₂F, Ag₂F at 2.4 Å", "on_the_relaxed_bare_face": "each element's outermost atom lies at a depth of 0.0 Å for F and 0.2 Å for Ag", "note": "The lattice lengths are the unstrained crystal's, and the bare levels the strained film's.", "bare_work_function_eV": 4.73}, "fit": "6 cells of Ag₂F(01-11) on 2 of CsN₃(112), with [2-1-10] along [1-10], in 111.8 Å² and 186 atoms; the film is strained by +3.1% and −2.9% in the plane and +0.5% along its normal", "values": {"electron_barrier_eV": 3.22, "hole_barrier_eV": 2.18, "work_of_separation_J_per_m2": 0.59, "shortest_distance_across_A": 2.34, "interface_dipole_eV": 1.63}, "standard_errors": {}, "definitions": {"electron_barrier_eV": "The substrate's conduction edge less the Fermi level.", "hole_barrier_eV": "The Fermi level less the substrate's valence edge.", "work_of_separation_J_per_m2": "The energy to part the interface into two relaxed slabs, with the film still strained.", "shortest_distance_across_A": "The shortest distance between an atom of the substrate and one of the film.", "interface_dipole_eV": "How far joining raises the film's levels against the substrate's, from where a common vacuum level puts them."}, "search": ["the learned potential PET-MAD, with D3's dispersion, relaxed 32 placings, and has a work of separation of 0.59 J/m² for this one", "CsN₃ ends, before relaxing and in one cell of its face, in N, Cs₂N₄ at 0.8 Å, N at 1.6 Å", "Ag₂F ends, before relaxing and in one cell of its face, in Ag₂F, Ag₂F at 2.4 Å"], "other_endings": [], "bonding": "shortest distance across 2.34 Å (Ag–N, the film's atom first); contacts within 1.17 times their covalent radii and 0.7 Å of both atoms' shortest: Ag–N 1.8 per nm² at 2.34 Å, F–Cs 5.4 per nm² at 2.85–2.98 Å, Ag–Cs 1.8 per nm² at 3.41 Å", "structure": {"cell_A": [[0.0, 9.187, 0.0], [-12.167, 0.0, 0.0], [0.0, 0.0, 40.96]], "symbols": "N Cs Cs N N N N N N Cs Cs N N N N N N Cs Cs N N N N N N Cs Cs N N N N N N Cs Cs N N N N N N Cs Cs N N N N N N Cs Cs N N N N N N Cs Cs N N N N N N Cs Cs N N N N N N Cs Cs N N N N N N Cs Cs N N N N N N Cs Cs N N N N N Ag F Ag Ag F Ag Ag F Ag Ag F Ag Ag F Ag Ag F Ag Ag F Ag Ag F Ag Ag F Ag Ag F Ag Ag F Ag Ag F Ag Ag F Ag Ag F Ag Ag F Ag Ag F Ag Ag F Ag Ag F Ag Ag F Ag Ag F Ag Ag F Ag Ag F Ag Ag F Ag Ag F Ag Ag F Ag Ag F Ag Ag F Ag Ag F Ag Ag F Ag Ag F Ag", "substrate_atoms": 96, "positions_from_the_learned_potential_A": [[-4.32, 2.31, 6.57], [-2.36, 4.63, 6.63], [-2.37, 9.16, 6.63], [-5.42, 2.31, 6.97], [-5.4, 6.89, 6.71], [-5.4, 5.72, 6.73], [-5.4, 8.07, 6.69], [-0.44, 2.3, 7.39], [-1.88, 6.9, 8.85], [-5.78, 0.02, 9.68], [-5.78, 4.58, 9.69], [-2.74, 6.9, 9.66], [-2.74, 2.29, 9.65], [-2.73, 1.11, 9.66], [-2.74, 3.46, 9.66], [-3.59, 6.89, 10.47], [-5.22, 2.3, 11.95], [-3.07, 4.59, 12.72], [-3.07, 0.0, 12.72], [-0.03, 2.3, 12.72], [-0.03, 6.89, 12.72], [-0.03, 5.71, 12.72], [-0.03, 8.07, 12.72], [-0.92, 2.3, 13.5], [-2.6, 6.89, 14.96], [-0.45, 0.0, 15.73], [-0.45, 4.59, 15.73], [-3.5, 6.89, 15.73], [-3.5, 2.3, 15.73], [-3.5, 1.11, 15.73], [-3.5, 3.48, 15.73], [-4.39, 6.89, 16.51], [-5.95, 2.29, 18.03], [-3.84, 4.6, 18.77], [-3.86, 9.18, 18.8], [-0.81, 2.27, 18.73], [-0.81, 6.87, 18.72], [-0.79, 5.69, 18.74], [-0.83, 8.04, 18.7], [-1.75, 2.25, 19.44], [-3.13, 6.81, 20.97], [-1.12, 9.1, 21.76], [-1.05, 4.43, 21.71], [-4.07, 6.95, 21.66], [-4.2, 2.6, 22.01], [-4.22, 1.43, 22.09], [-4.19, 3.78, 21.99], [-5.02, 7.1, 22.34], [-10.41, 2.31, 6.57], [-8.45, 4.63, 6.63], [-8.45, 9.16, 6.63], [-11.5, 2.31, 6.97], [-11.49, 6.89, 6.71], [-11.48, 5.72, 6.73], [-11.49, 8.07, 6.69], [-6.52, 2.3, 7.39], [-7.97, 6.9, 8.85], [-11.86, 0.02, 9.68], [-11.87, 4.58, 9.69], [-8.82, 6.9, 9.66], [-8.82, 2.29, 9.65], [-8.82, 1.11, 9.66], [-8.82, 3.46, 9.66], [-9.67, 6.89, 10.47], [-11.3, 2.3, 11.95], [-9.15, 4.59, 12.72], [-9.15, 0.0, 12.72], [-6.11, 2.3, 12.72], [-6.11, 6.89, 12.72], [-6.11, 5.71, 12.72], [-6.11, 8.07, 12.72], [-7.0, 2.3, 13.5], [-8.68, 6.89, 14.96], [-6.54, 0.0, 15.73], [-6.54, 4.59, 15.73], [-9.58, 6.89, 15.73], [-9.58, 2.3, 15.73], [-9.58, 1.11, 15.73], [-9.58, 3.48, 15.73], [-10.47, 6.89, 16.51], [-12.04, 2.3, 18.03], [-9.94, 4.6, 18.8], [-9.93, 9.18, 18.78], [-6.89, 2.32, 18.73], [-6.89, 6.88, 18.72], [-6.89, 5.71, 18.73], [-6.89, 8.06, 18.71], [-7.83, 2.34, 19.43], [-9.21, 6.97, 20.98], [-7.13, 0.14, 21.7], [-7.21, 4.66, 21.77], [-10.15, 6.81, 21.66], [-10.29, 1.93, 22.02], [-10.27, 0.75, 22.04], [-10.3, 3.11, 22.05], [-11.1, 6.65, 22.33], [-12.06, 4.59, 34.15], [-10.2, 6.13, 34.39], [-8.34, 4.59, 34.09], [-11.26, 6.12, 31.82], [-9.41, 4.59, 31.78], [-7.51, 6.12, 31.75], [-10.33, 4.62, 29.48], [-8.45, 6.12, 29.43], [-6.57, 4.55, 29.38], [-9.43, 6.15, 27.15], [-7.48, 4.54, 27.09], [-11.71, 4.64, 26.98], [-8.66, 4.57, 24.92], [-6.73, 2.85, 24.07], [-10.93, 6.23, 24.62], [-5.97, 6.12, 34.15], [-4.11, 7.66, 34.39], [-2.26, 6.13, 34.09], [-5.17, 7.65, 31.82], [-3.33, 6.12, 31.78], [-1.42, 7.65, 31.75], [-4.24, 6.15, 29.48], [-2.37, 7.65, 29.43], [-0.49, 6.08, 29.38], [-3.34, 7.63, 27.14], [-1.4, 6.18, 27.1], [-5.64, 6.07, 26.97], [-2.49, 6.14, 24.87], [-0.67, 4.71, 24.54], [-4.85, 7.54, 24.62], [-12.06, 7.65, 34.15], [-10.2, 0.0, 34.39], [-8.34, 7.66, 34.09], [-11.26, 9.19, 31.82], [-9.41, 7.65, 31.78], [-7.51, 9.18, 31.75], [-10.33, 7.68, 29.48], [-8.45, 9.18, 29.43], [-6.57, 7.61, 29.38], [-9.4, 0.01, 27.11], [-7.48, 7.6, 27.1], [-11.72, 7.7, 26.97], [-8.57, 7.63, 24.87], [-6.84, 5.92, 24.45], [-10.88, 0.08, 24.6], [-5.97, 9.18, 34.15], [-4.11, 1.53, 34.39], [-2.26, 0.0, 34.09], [-5.17, 1.53, 31.82], [-3.33, 9.19, 31.78], [-1.42, 1.53, 31.75], [-4.24, 0.02, 29.48], [-2.37, 1.52, 29.43], [-0.49, 9.14, 29.38], [-3.34, 1.53, 27.16], [-1.39, 0.05, 27.09], [-5.63, 9.13, 26.98], [-2.57, 0.01, 24.91], [-0.75, 7.87, 24.45], [-4.86, 1.49, 24.67], [-12.06, 1.53, 34.15], [-10.2, 3.06, 34.39], [-8.34, 1.53, 34.09], [-11.26, 3.06, 31.82], [-9.41, 1.53, 31.78], [-7.51, 3.06, 31.75], [-10.33, 1.56, 29.48], [-8.45, 3.05, 29.43], [-6.57, 1.49, 29.38], [-9.42, 3.06, 27.16], [-7.44, 1.5, 27.07], [-11.71, 1.53, 26.99], [-8.55, 1.59, 24.86], [-6.76, 9.08, 24.54], [-10.95, 3.08, 24.67], [-5.97, 3.06, 34.15], [-4.11, 4.59, 34.39], [-2.26, 3.06, 34.09], [-5.17, 4.59, 31.82], [-3.33, 3.06, 31.78], [-1.42, 4.59, 31.75], [-4.24, 3.09, 29.48], [-2.37, 4.58, 29.43], [-0.49, 3.02, 29.38], [-3.31, 4.57, 27.12], [-1.35, 3.08, 27.07], [-5.63, 3.04, 27.0], [-2.47, 3.0, 24.86], [-0.66, 1.76, 24.04], [-4.81, 4.51, 24.61]], "relaxed_positions_A": [[-4.32, 2.31, 6.57], [-2.36, 4.63, 6.63], [-2.37, 9.16, 6.63], [-5.42, 2.31, 6.97], [-5.4, 6.89, 6.71], [-5.4, 5.72, 6.73], [-5.4, 8.07, 6.69], [-0.44, 2.3, 7.39], [-1.88, 6.9, 8.85], [-5.78, 0.02, 9.68], [-5.78, 4.58, 9.69], [-2.74, 6.9, 9.66], [-2.74, 2.29, 9.65], [-2.73, 1.11, 9.66], [-2.74, 3.46, 9.66], [-3.59, 6.89, 10.47], [-5.22, 2.3, 11.95], [-3.07, 4.59, 12.72], [-3.07, 0.0, 12.72], [-0.03, 2.3, 12.72], [-0.03, 6.89, 12.72], [-0.03, 5.71, 12.72], [-0.03, 8.07, 12.72], [-0.92, 2.3, 13.5], [-2.6, 6.89, 14.96], [-0.45, 0.0, 15.73], [-0.45, 4.59, 15.73], [-3.5, 6.89, 15.73], [-3.5, 2.3, 15.73], [-3.5, 1.11, 15.73], [-3.5, 3.48, 15.73], [-4.39, 6.89, 16.51], [-5.98, 2.29, 18.0], [-3.85, 4.59, 18.76], [-3.87, 9.18, 18.79], [-0.83, 2.27, 18.72], [-0.81, 6.87, 18.73], [-0.8, 5.69, 18.75], [-0.82, 8.05, 18.72], [-1.75, 2.24, 19.45], [-3.16, 6.82, 20.93], [-1.15, 9.1, 21.77], [-1.08, 4.41, 21.73], [-4.1, 6.96, 21.62], [-4.22, 2.61, 21.95], [-4.22, 1.43, 21.97], [-4.23, 3.79, 21.98], [-5.05, 7.1, 22.3], [-10.41, 2.31, 6.57], [-8.45, 4.63, 6.63], [-8.45, 9.16, 6.63], [-11.5, 2.31, 6.97], [-11.49, 6.89, 6.71], [-11.48, 5.72, 6.73], [-11.49, 8.07, 6.69], [-6.52, 2.3, 7.39], [-7.97, 6.9, 8.85], [-11.86, 0.02, 9.68], [-11.87, 4.58, 9.69], [-8.82, 6.9, 9.66], [-8.82, 2.29, 9.65], [-8.82, 1.11, 9.66], [-8.82, 3.46, 9.66], [-9.67, 6.89, 10.47], [-11.3, 2.3, 11.95], [-9.15, 4.59, 12.72], [-9.15, 0.0, 12.72], [-6.11, 2.3, 12.72], [-6.11, 6.89, 12.72], [-6.11, 5.71, 12.72], [-6.11, 8.07, 12.72], [-7.0, 2.3, 13.5], [-8.68, 6.89, 14.96], [-6.54, 0.0, 15.73], [-6.54, 4.59, 15.73], [-9.58, 6.89, 15.73], [-9.58, 2.3, 15.73], [-9.58, 1.11, 15.73], [-9.58, 3.48, 15.73], [-10.47, 6.89, 16.51], [-12.07, 2.29, 18.0], [-9.95, 4.59, 18.79], [-9.95, 9.18, 18.77], [-6.91, 2.32, 18.72], [-6.9, 6.9, 18.73], [-6.9, 5.72, 18.72], [-6.89, 8.08, 18.74], [-7.83, 2.34, 19.45], [-9.24, 6.95, 20.93], [-7.17, 0.16, 21.72], [-7.24, 4.66, 21.77], [-10.18, 6.8, 21.62], [-10.31, 1.94, 21.96], [-10.31, 0.76, 22.03], [-10.31, 3.12, 21.93], [-11.14, 6.66, 22.29], [-12.03, 4.6, 34.11], [-10.17, 6.13, 34.35], [-8.32, 4.6, 34.05], [-11.23, 6.13, 31.78], [-9.38, 4.6, 31.74], [-7.48, 6.13, 31.71], [-10.3, 4.62, 29.44], [-8.42, 6.12, 29.39], [-6.54, 4.56, 29.34], [-9.45, 6.14, 27.09], [-7.51, 4.55, 27.03], [-11.73, 4.62, 26.97], [-8.67, 4.55, 24.86], [-6.73, 2.86, 24.05], [-10.93, 6.22, 24.59], [-5.95, 6.13, 34.11], [-4.08, 7.66, 34.35], [-2.23, 6.13, 34.05], [-5.14, 7.66, 31.78], [-3.3, 6.13, 31.74], [-1.39, 7.66, 31.71], [-4.22, 6.16, 29.44], [-2.34, 7.65, 29.39], [-0.46, 6.09, 29.34], [-3.36, 7.64, 27.09], [-1.41, 6.16, 27.06], [-5.65, 6.08, 26.95], [-2.48, 6.15, 24.83], [-0.67, 4.69, 24.54], [-4.85, 7.56, 24.59], [-12.03, 7.66, 34.11], [-10.17, 0.01, 34.35], [-8.32, 7.66, 34.05], [-11.23, 9.19, 31.78], [-9.38, 7.66, 31.74], [-7.48, 9.19, 31.71], [-10.3, 7.69, 29.44], [-8.42, 9.18, 29.39], [-6.54, 7.62, 29.34], [-9.42, 0.0, 27.07], [-7.5, 7.62, 27.06], [-11.73, 7.69, 26.95], [-8.57, 7.61, 24.83], [-6.84, 5.93, 24.44], [-10.86, 0.04, 24.56], [-5.95, 9.19, 34.11], [-4.08, 1.54, 34.35], [-2.23, 0.01, 34.05], [-5.14, 1.54, 31.78], [-3.3, 9.19, 31.74], [-1.39, 1.53, 31.71], [-4.22, 0.03, 29.44], [-2.34, 1.53, 29.39], [-0.46, 9.15, 29.34], [-3.37, 1.54, 27.12], [-1.42, 0.04, 27.03], [-5.64, 9.15, 26.97], [-2.57, 0.04, 24.86], [-0.75, 7.84, 24.44], [-4.87, 1.5, 24.65], [-12.03, 1.53, 34.11], [-10.17, 3.07, 34.35], [-8.32, 1.54, 34.05], [-11.23, 3.07, 31.78], [-9.38, 1.54, 31.74], [-7.48, 3.06, 31.71], [-10.3, 1.56, 29.44], [-8.42, 3.06, 29.39], [-6.54, 1.49, 29.34], [-9.45, 3.05, 27.12], [-7.47, 1.52, 27.03], [-11.72, 1.51, 26.97], [-8.57, 1.59, 24.83], [-6.77, 9.09, 24.54], [-10.96, 3.07, 24.66], [-5.95, 3.07, 34.11], [-4.08, 4.6, 34.35], [-2.23, 3.07, 34.05], [-5.14, 4.6, 31.78], [-3.3, 3.07, 31.74], [-1.39, 4.6, 31.71], [-4.22, 3.09, 29.44], [-2.34, 4.59, 29.39], [-0.46, 3.02, 29.34], [-3.34, 4.59, 27.07], [-1.39, 3.06, 27.03], [-5.64, 3.06, 26.97], [-2.49, 3.01, 24.83], [-0.66, 1.74, 24.04], [-4.79, 4.54, 24.57]], "largest_force_eV_per_A": 0.063}, "run_times": ["structure search with the learned potential PET-MAD and D3 (186 atoms): 857 s on 16 vCPUs (AMD EPYC).", "r²SCAN+rVV10 potentials and edges of a bulk crystal in our DFT code (8 atoms): 6 s on 16 vCPUs (AMD EPYC).", "HSE06 band edges of a bulk crystal in our DFT code (8 atoms): 7 s on 16 vCPUs (AMD EPYC).", "r²SCAN+rVV10 relaxation of a slab in our DFT code, 3 runs (90 to 186 atoms): 73 to 652 s each on 16 vCPUs (AMD EPYC, Intel Xeon).", "r²SCAN+rVV10 single point of a slab in our DFT code (186 atoms): 340 s on 60 vCPUs (Intel Xeon).", "r²SCAN+rVV10 single point of a slab in our DFT code, 2 runs (90 to 96 atoms): 95 to 428 s each on 16 vCPUs (Intel Xeon)."]}